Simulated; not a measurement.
{"material": "R-3m MgAl₂Se₄(0001) on I4/mmm Na₂HgO₂(001)", "family": "junctions of semiconductors and insulators", "design": {"substrate": "Na2HgO2", "film": "MgAl2Se4", "fit": 1}, "method": "One abrupt interface between two stoichiometric slabs in vacuum, at 0 K, with the film strained to the substrate. Indices are on the axes of each space group's standard setting. Each crystal was relaxed beforehand in r²SCAN+rVV10 in VASP. The learned potential PET-MAD ranked its faces and endings, and with D3 chose the arrangement, and but for magnetic metals and some other magnets set the film's thinning and inner displacements and each slab's far face, which DFT holds as they are. r²SCAN+rVV10 in our DFT code (PAW, 480 eV, dipole correction) relaxed up to 6 Å on each side of the interface, and the same atoms of each slab alone, for up to three pairs of endings. The values are those of the pair with the highest work of separation less the cost of its two cuts, which is the potential's less what the bare slabs gain in DFT. Band edges are those of the unstrained bulk crystals in HSE06, plus any spin–orbit shift from r²SCAN in VASP, lined up by the atoms' potentials in each slab's middle, and followed to the interface along any field there.", "check_against_measurements": {"summary": "The valence offsets were compared with published measurements on 103 pairs, whatever face was measured, and the conduction offsets on 40, many of them derived from measured gaps. They were 0.91 and 0.93 eV off (root mean square). Half of the valence offsets were within 0.38 eV, but 19 missed by over 1 eV, and the worst by 3.9 eV. Sorted afterwards, those with a face that is said to be made neutral by a partly filled plane, or with a warning of a field, did no better than predicting no change, and those with a gap of over 6 eV were about 1.2 eV off. The work and the dipole are unchecked. About a fifth of the library was added after this comparison: most of its magnets, ordered alloys and semimetals, every crystal of over 24 atoms, and those with Pr, Nd or a noble gas.", "properties": {"valence offset": {"bar": "missed, with a mean error in a change of 0.92 eV, against a bar of 0.35 and 1.76 for predicting no change", "least_change_taken_as_resolved": "0.95 eV"}, "conduction offset": {"bar": "missed, with a mean error in a change of 0.70 eV, against a bar of 0.35 and 1.42 for predicting no change", "least_change_taken_as_resolved": "0.95 eV"}}}, "known_limit": "Our DFT code often warns that a k-mesh, which is shifted off Γ, lacks the crystal's symmetry. For 107 bulk crystals with that warning, the HSE06 gaps were within 0.1 eV of VASP's. Its effect on the slabs is untested.", "warnings": ["Nothing tests how far the two crystals would react in time, or whether this interface could be grown. Other faces, endings or oxygen contents can give very different values."], "substrate": {"formula": "Na2HgO2", "space_group": "I4/mmm", "lattice_lengths_A": [3.349, 3.349, 13.312], "face": "(001)", "cells_in_the_ending": 1, "outer_planes_before_relaxing": "Na, O at 0.4 Å, Hg at 2.4 Å", "on_the_relaxed_bare_face": "each element's outermost atom lies at a depth of 0.0 Å for Na, 0.3 Å for O and 2.3 Å for Hg", "hse06_gap_eV": 2.79, "r2scan_rvv10_gap_without_spin_orbit_coupling_eV": 1.97, "spin_orbit_coupling_included": true, "bare_ionisation_energy_eV": 4.48, "bare_electron_affinity_eV": 1.69}, "film": {"formula": "MgAl2Se4", "space_group": "R-3m", "lattice_lengths_A": [3.874, 3.874, 38.571], "face": "(0001)", "cells_in_the_ending": 1, "outer_planes_before_relaxing": "Se, Al at 1.1 Å", "on_the_relaxed_bare_face": "each element's outermost atom lies at a depth of 0.0 Å for Se, 1.1 Å for Al and 4.8 Å for Mg", "note": "The lattice lengths are the unstrained crystal's, and the bare levels the strained film's.", "hse06_gap_eV": 1.96, "r2scan_rvv10_gap_without_spin_orbit_coupling_eV": 1.75, "spin_orbit_coupling_included": true, "bare_ionisation_energy_eV": 5.36, "bare_electron_affinity_eV": 3.4}, "fit": "7 cells of MgAl₂Se₄(0001) on 8 of Na₂HgO₂(001), with [10-10] along [010], in 89.7 Å² and 218 atoms; the film is strained by −0.2% and −1.2% in the plane and +0.7% along its normal", "values": {"valence_offset_eV": -0.54, "conduction_offset_eV": -1.37, "work_of_separation_J_per_m2": 0.25, "shortest_distance_across_A": 3.03, "interface_dipole_eV": 0.35, "alignment": "staggered (type II), with the lower conduction edge in MgAl₂Se₄ and the higher valence edge in Na₂HgO₂"}, "standard_errors": {}, "definitions": {"valence_offset_eV": "The film's valence edge less the substrate's.", "conduction_offset_eV": "The film's conduction edge less the substrate's.", "work_of_separation_J_per_m2": "The energy to part the interface into two relaxed slabs, with the film still strained.", "shortest_distance_across_A": "The shortest distance between an atom of the substrate and one of the film.", "interface_dipole_eV": "How far joining raises the film's levels against the substrate's, from where a common vacuum level puts them."}, "search": ["the learned potential PET-MAD, with D3's dispersion, relaxed 32 placings, and has a work of separation of 0.34 J/m² for this one", "Na₂HgO₂ ends, before relaxing and in one cell of its face, in Na, O at 0.4 Å, Hg at 2.4 Å", "MgAl₂Se₄ ends, before relaxing and in one cell of its face, in Se, Al at 1.1 Å"], "other_endings": [], "bonding": "shortest distance across 3.03 Å (Se–Na, the film's atom first); contacts within 1.17 times their covalent radii and 0.7 Å of both atoms' shortest: Se–Na 7.8 per nm² at 3.03–3.32 Å", "structure": {"cell_A": [[-6.698, 0.0, 0.0], [-3.349, -13.396, 0.0], [0.0, 0.0, 57.6]], "symbols": "Na O Hg O Na Na O Hg O Na Na O Hg O Na Na O Hg O Na Na O Hg O Na Na O Hg O Na Na O Hg O Na Na O Hg O Na Na O Hg O Na Na O Hg O Na Na O Hg O Na Na O Hg O Na Na O Hg O Na Na O Hg O Na Na O Hg O Na Na O Hg O Na Na O Hg O Na Na O Hg O Na Na O Hg O Na Na O Hg O Na Na O Hg O Na Na O Hg O Na Na O Hg O Na Na O Hg O Na Se Al Se Mg Se Al Se Se Al Se Mg Se Al Se Se Al Se Mg Se Al Se Se Al Se Mg Se Al Se Se Al Se Mg Se Al Se Se Al Se Mg Se Al Se Se Al Se Mg Se Al Se Se Al Se Mg Se Al Se Se Al Se Mg Se Al Se Se Al Se Mg Se Al Se Se Al Se Mg Se Al Se Se Al Se Mg Se Al Se Se Al Se Mg Se Al Se Se Al Se Mg Se Al Se", "substrate_atoms": 120, "positions_from_the_learned_potential_A": [[-5.02, -8.37, 7.1], [-3.34, -6.7, 7.42], [-6.69, -10.04, 9.41], [-6.7, -10.05, 11.39], [-5.02, -8.37, 11.76], [-6.7, -10.05, 13.68], [-5.02, -8.37, 14.05], [-5.02, -8.37, 16.05], [-5.02, -8.37, 18.04], [-6.7, -10.05, 18.41], [-5.02, -8.37, 20.35], [-3.35, -6.69, 20.7], [-6.7, -10.04, 22.69], [-6.7, -10.05, 24.67], [-5.04, -8.37, 25.04], [-5.02, -5.02, 7.1], [-3.34, -3.35, 7.42], [-6.69, -6.7, 9.41], [-6.7, -6.7, 11.39], [-5.02, -5.02, 11.76], [-6.7, -6.7, 13.68], [-5.02, -5.02, 14.05], [-5.02, -5.02, 16.05], [-5.02, -5.02, 18.04], [-6.7, -6.7, 18.41], [-5.02, -5.02, 20.35], [-3.35, -3.34, 20.7], [-6.7, -6.69, 22.68], [-6.71, -6.7, 24.67], [-5.04, -5.02, 25.04], [-5.02, -1.67, 7.1], [-3.34, -0.0, 7.42], [-6.69, -3.35, 9.41], [-6.7, -3.35, 11.39], [-5.02, -1.67, 11.76], [-6.7, -3.35, 13.68], [-5.02, -1.67, 14.05], [-5.02, -1.67, 16.05], [-5.02, -1.67, 18.04], [-6.7, -3.35, 18.41], [-5.02, -1.67, 20.35], [-6.69, -13.39, 20.7], [-6.7, -3.34, 22.68], [-6.71, -3.34, 24.67], [-5.03, -1.67, 25.04], [-8.37, -8.37, 7.1], [-6.69, -6.7, 7.42], [-3.34, -10.04, 9.41], [-3.35, -10.05, 11.39], [-8.37, -8.37, 11.76], [-3.35, -10.05, 13.68], [-8.37, -8.37, 14.05], [-8.37, -8.37, 16.05], [-8.37, -8.37, 18.04], [-3.35, -10.05, 18.41], [-8.37, -8.37, 20.35], [-6.69, -6.69, 20.7], [-3.35, -10.04, 22.69], [-3.36, -10.04, 24.67], [-8.38, -8.37, 25.0], [-1.67, -5.02, 7.1], [-6.69, -3.35, 7.42], [-3.34, -6.7, 9.41], [-3.35, -6.7, 11.39], [-1.67, -5.02, 11.76], [-3.35, -6.7, 13.68], [-1.67, -5.02, 14.05], [-1.67, -5.02, 16.05], [-1.67, -5.02, 18.04], [-3.35, -6.7, 18.41], [-1.67, -5.02, 20.35], [-6.69, -3.34, 20.7], [-3.35, -6.69, 22.69], [-3.36, -6.7, 24.67], [-1.68, -5.02, 24.99], [-1.67, -1.67, 7.1], [-6.69, -0.0, 7.42], [-3.34, -3.35, 9.41], [-3.35, -3.35, 11.39], [-1.67, -1.67, 11.76], [-3.35, -3.35, 13.68], [-1.67, -1.67, 14.05], [-1.67, -1.67, 16.05], [-1.67, -1.67, 18.04], [-3.35, -3.35, 18.41], [-1.67, -1.67, 20.35], [-10.04, -13.39, 20.7], [-3.35, -3.34, 22.68], [-3.36, -3.35, 24.67], [-1.68, -1.67, 25.01], [-5.02, -11.72, 7.1], [-3.34, -10.05, 7.42], [-6.69, -13.39, 9.41], [-3.35, -0.0, 11.39], [-5.02, -11.72, 11.76], [-6.7, -13.4, 13.68], [-5.02, -11.72, 14.05], [-5.02, -11.72, 16.05], [-5.02, -11.72, 18.04], [-6.7, -13.4, 18.41], [-5.02, -11.72, 20.35], [-3.35, -10.04, 20.7], [-6.7, -13.39, 22.69], [-3.36, -0.0, 24.67], [-5.03, -11.72, 25.02], [-8.37, -11.72, 7.1], [-6.69, -10.05, 7.42], [-10.04, -13.39, 9.41], [-0.0, -0.0, 11.39], [-8.37, -11.72, 11.76], [-10.05, -13.4, 13.68], [-8.37, -11.72, 14.05], [-8.37, -11.72, 16.05], [-8.37, -11.72, 18.04], [-10.05, -13.4, 18.41], [-8.37, -11.72, 20.35], [-6.7, -10.04, 20.7], [-3.35, -13.39, 22.69], [-3.36, -13.39, 24.67], [-8.38, -11.72, 25.02], [-6.09, -12.61, 50.5], [-7.21, -10.7, 49.43], [-7.24, -10.68, 47.15], [-6.12, -12.59, 45.71], [-8.35, -12.59, 44.26], [-5.01, -10.68, 41.98], [-6.13, -12.59, 40.91], [-8.34, -12.59, 37.55], [-6.11, -12.59, 36.48], [-6.13, -12.59, 34.2], [-5.01, -10.68, 32.76], [-7.23, -10.68, 31.31], [-7.24, -10.7, 29.03], [-5.01, -10.69, 27.96], [-6.09, -1.13, 50.5], [-3.86, -12.61, 49.43], [-3.9, -12.59, 47.15], [-6.12, -1.11, 45.71], [-1.65, -1.11, 44.26], [-8.36, -12.59, 41.98], [-6.13, -1.11, 40.91], [-1.64, -1.11, 37.55], [-6.11, -1.11, 36.48], [-6.13, -1.11, 34.2], [-8.35, -12.59, 32.76], [-3.88, -12.6, 31.31], [-3.89, -12.6, 29.03], [-8.36, -12.61, 27.96], [-6.09, -4.96, 50.5], [-7.21, -3.04, 49.43], [-7.24, -3.03, 47.15], [-6.12, -4.94, 45.71], [-1.65, -4.94, 44.26], [-5.01, -3.02, 41.98], [-6.13, -4.94, 40.91], [-1.64, -4.94, 37.55], [-6.11, -4.94, 36.48], [-6.13, -4.94, 34.2], [-5.01, -3.02, 32.76], [-7.23, -3.03, 31.31], [-7.24, -3.04, 29.03], [-5.02, -3.04, 27.95], [-2.74, -3.04, 50.5], [-3.86, -1.13, 49.43], [-3.9, -1.11, 47.15], [-2.77, -3.02, 45.71], [-5.0, -3.02, 44.26], [-1.66, -1.11, 41.98], [-2.78, -3.02, 40.91], [-4.99, -3.02, 37.55], [-2.76, -3.02, 36.48], [-2.78, -3.02, 34.2], [-1.66, -1.11, 32.76], [-3.88, -1.11, 31.31], [-3.89, -1.14, 29.03], [-1.67, -1.12, 27.97], [-6.09, -8.78, 50.5], [-7.21, -6.87, 49.43], [-7.24, -6.85, 47.15], [-6.12, -8.77, 45.71], [-8.35, -8.76, 44.26], [-5.01, -6.85, 41.98], [-6.13, -8.76, 40.91], [-8.34, -8.76, 37.55], [-6.11, -8.76, 36.48], [-6.13, -8.77, 34.2], [-5.01, -6.85, 32.76], [-7.23, -6.85, 31.31], [-7.23, -6.87, 29.03], [-5.02, -6.87, 27.95], [-2.74, -6.87, 50.5], [-3.86, -4.96, 49.43], [-3.9, -4.94, 47.15], [-2.77, -6.85, 45.71], [-5.0, -6.85, 44.26], [-1.66, -4.94, 41.98], [-2.78, -6.85, 40.91], [-4.99, -6.85, 37.55], [-2.76, -6.85, 36.48], [-2.78, -6.85, 34.2], [-1.66, -4.94, 32.76], [-3.88, -4.94, 31.3], [-3.89, -4.95, 29.02], [-1.66, -4.95, 27.98], [-2.74, -10.7, 50.5], [-3.86, -8.78, 49.43], [-3.9, -8.77, 47.15], [-2.77, -10.68, 45.71], [-5.0, -10.68, 44.26], [-8.36, -8.77, 41.98], [-2.78, -10.68, 40.91], [-4.99, -10.68, 37.55], [-2.76, -10.68, 36.48], [-2.78, -10.68, 34.2], [-8.35, -8.77, 32.76], [-3.88, -8.77, 31.31], [-3.89, -8.78, 29.03], [-8.36, -8.78, 27.98]], "relaxed_positions_A": [[-5.02, -8.37, 7.1], [-3.34, -6.7, 7.42], [-6.69, -10.04, 9.41], [-6.7, -10.05, 11.39], [-5.02, -8.37, 11.76], [-6.7, -10.05, 13.68], [-5.02, -8.37, 14.05], [-5.02, -8.37, 16.05], [-5.02, -8.37, 18.04], [-6.7, -10.05, 18.41], [-5.02, -8.37, 20.34], [-3.35, -6.7, 20.72], [-6.7, -10.04, 22.7], [-6.71, -10.04, 24.69], [-5.04, -8.37, 25.0], [-5.02, -5.02, 7.1], [-3.34, -3.35, 7.42], [-6.69, -6.7, 9.41], [-6.7, -6.7, 11.39], [-5.02, -5.02, 11.76], [-6.7, -6.7, 13.68], [-5.02, -5.02, 14.05], [-5.02, -5.02, 16.05], [-5.02, -5.02, 18.04], [-6.7, -6.7, 18.41], [-5.02, -5.02, 20.34], [-3.35, -3.35, 20.72], [-6.7, -6.7, 22.7], [-6.71, -6.69, 24.68], [-5.04, -5.02, 25.01], [-5.02, -1.67, 7.1], [-3.34, -0.0, 7.42], [-6.69, -3.35, 9.41], [-6.7, -3.35, 11.39], [-5.02, -1.67, 11.76], [-6.7, -3.35, 13.68], [-5.02, -1.67, 14.05], [-5.02, -1.67, 16.05], [-5.02, -1.67, 18.04], [-6.7, -3.35, 18.41], [-5.02, -1.67, 20.34], [-6.7, -13.39, 20.72], [-6.7, -3.35, 22.7], [-6.71, -3.35, 24.69], [-5.04, -1.67, 25.0], [-8.37, -8.37, 7.1], [-6.69, -6.7, 7.42], [-3.34, -10.04, 9.41], [-3.35, -10.05, 11.39], [-8.37, -8.37, 11.76], [-3.35, -10.05, 13.68], [-8.37, -8.37, 14.05], [-8.37, -8.37, 16.05], [-8.37, -8.37, 18.04], [-3.35, -10.05, 18.41], [-8.37, -8.37, 20.34], [-6.7, -6.7, 20.72], [-3.36, -10.04, 22.7], [-3.36, -10.04, 24.69], [-8.38, -8.37, 24.97], [-1.67, -5.02, 7.1], [-6.69, -3.35, 7.42], [-3.34, -6.7, 9.41], [-3.35, -6.7, 11.39], [-1.67, -5.02, 11.76], [-3.35, -6.7, 13.68], [-1.67, -5.02, 14.05], [-1.67, -5.02, 16.05], [-1.67, -5.02, 18.04], [-3.35, -6.7, 18.41], [-1.67, -5.02, 20.34], [-6.7, -3.35, 20.72], [-3.36, -6.69, 22.7], [-3.36, -6.69, 24.69], [-1.69, -5.02, 24.96], [-1.67, -1.67, 7.1], [-6.69, -0.0, 7.42], [-3.34, -3.35, 9.41], [-3.35, -3.35, 11.39], [-1.67, -1.67, 11.76], [-3.35, -3.35, 13.68], [-1.67, -1.67, 14.05], [-1.67, -1.67, 16.05], [-1.67, -1.67, 18.04], [-3.35, -3.35, 18.41], [-1.67, -1.67, 20.34], [-10.05, -13.39, 20.73], [-3.36, -3.35, 22.7], [-3.36, -3.35, 24.68], [-1.69, -1.67, 24.97], [-5.02, -11.72, 7.1], [-3.34, -10.05, 7.42], [-6.69, -13.39, 9.41], [-3.35, -0.0, 11.39], [-5.02, -11.72, 11.76], [-6.7, -13.4, 13.68], [-5.02, -11.72, 14.05], [-5.02, -11.72, 16.05], [-5.02, -11.72, 18.04], [-6.7, -13.4, 18.41], [-5.02, -11.72, 20.34], [-3.35, -10.04, 20.72], [-6.7, -13.39, 22.7], [-3.36, 0.0, 24.69], [-5.04, -11.72, 24.99], [-8.37, -11.72, 7.1], [-6.69, -10.05, 7.42], [-10.04, -13.39, 9.41], [-0.0, -0.0, 11.39], [-8.37, -11.72, 11.76], [-10.05, -13.4, 13.68], [-8.37, -11.72, 14.05], [-8.37, -11.72, 16.05], [-8.37, -11.72, 18.04], [-10.05, -13.4, 18.41], [-8.37, -11.72, 20.34], [-6.7, -10.04, 20.73], [-3.35, -13.39, 22.7], [-3.36, -13.39, 24.69], [-8.38, -11.72, 24.98], [-6.09, -12.62, 50.51], [-7.21, -10.7, 49.44], [-7.24, -10.69, 47.15], [-6.11, -12.6, 45.71], [-8.34, -12.6, 44.27], [-5.0, -10.69, 41.98], [-6.12, -12.6, 40.92], [-8.34, -12.6, 37.55], [-6.11, -12.6, 36.49], [-6.12, -12.6, 34.2], [-5.0, -10.69, 32.76], [-7.22, -10.69, 31.32], [-7.24, -10.7, 29.03], [-5.01, -10.69, 27.97], [-6.09, -1.14, 50.51], [-3.86, -12.62, 49.44], [-3.89, -12.6, 47.15], [-6.11, -1.12, 45.71], [-1.64, -1.12, 44.27], [-8.35, -12.6, 41.98], [-6.12, -1.12, 40.92], [-1.64, -1.12, 37.55], [-6.11, -1.12, 36.49], [-6.12, -1.12, 34.2], [-8.35, -12.6, 32.76], [-3.87, -12.6, 31.32], [-3.89, -12.59, 29.03], [-8.36, -12.61, 27.97], [-6.09, -4.96, 50.51], [-7.21, -3.05, 49.44], [-7.24, -3.03, 47.15], [-6.11, -4.95, 45.71], [-1.64, -4.95, 44.27], [-5.0, -3.03, 41.98], [-6.12, -4.95, 40.92], [-1.64, -4.95, 37.55], [-6.11, -4.95, 36.49], [-6.12, -4.95, 34.2], [-5.0, -3.03, 32.76], [-7.22, -3.03, 31.32], [-7.23, -3.03, 29.03], [-5.01, -3.04, 27.96], [-2.74, -3.05, 50.51], [-3.86, -1.14, 49.44], [-3.89, -1.12, 47.15], [-2.77, -3.03, 45.71], [-4.99, -3.03, 44.27], [-1.65, -1.12, 41.98], [-2.77, -3.03, 40.92], [-4.99, -3.03, 37.55], [-2.76, -3.03, 36.49], [-2.77, -3.03, 34.2], [-1.65, -1.12, 32.76], [-3.87, -1.12, 31.32], [-3.89, -1.13, 29.03], [-1.66, -1.12, 27.98], [-6.09, -8.79, 50.51], [-7.21, -6.88, 49.44], [-7.24, -6.86, 47.15], [-6.11, -8.77, 45.71], [-8.34, -8.77, 44.27], [-5.0, -6.86, 41.98], [-6.12, -8.77, 40.92], [-8.34, -8.77, 37.55], [-6.11, -8.77, 36.49], [-6.12, -8.77, 34.2], [-5.0, -6.86, 32.76], [-7.22, -6.86, 31.32], [-7.23, -6.86, 29.03], [-5.01, -6.86, 27.96], [-2.74, -6.88, 50.51], [-3.86, -4.96, 49.44], [-3.89, -4.95, 47.15], [-2.77, -6.86, 45.71], [-4.99, -6.86, 44.27], [-1.65, -4.95, 41.98], [-2.77, -6.86, 40.92], [-4.99, -6.86, 37.55], [-2.76, -6.86, 36.49], [-2.77, -6.86, 34.2], [-1.65, -4.95, 32.76], [-3.87, -4.95, 31.32], [-3.89, -4.95, 29.03], [-1.66, -4.95, 27.99], [-2.74, -10.7, 50.51], [-3.86, -8.79, 49.44], [-3.89, -8.78, 47.15], [-2.77, -10.69, 45.71], [-4.99, -10.69, 44.27], [-8.35, -8.77, 41.98], [-2.77, -10.69, 40.92], [-4.99, -10.69, 37.55], [-2.76, -10.69, 36.49], [-2.77, -10.69, 34.2], [-8.35, -8.77, 32.76], [-3.87, -8.77, 31.32], [-3.89, -8.77, 29.03], [-8.36, -8.78, 27.98]], "largest_force_eV_per_A": 0.075}, "run_times": ["structure search with the learned potential PET-MAD and D3 (218 atoms): 246 s on 16 vCPUs (AMD EPYC).", "r²SCAN+rVV10 potentials and edges of a bulk crystal in our DFT code, 2 runs (5 to 7 atoms): 4 to 10 s each on 16 vCPUs (AMD EPYC).", "HSE06 band edges of a bulk crystal in our DFT code, 2 runs (5 to 7 atoms): 7 to 10 s each on 16 vCPUs (AMD EPYC).", "r²SCAN+rVV10 relaxation of a slab in our DFT code, 3 runs (98 to 218 atoms): 96 to 1,589 s each on 16 vCPUs (Intel Xeon).", "r²SCAN+rVV10 single point of a slab in our DFT code, 3 runs (98 to 218 atoms): 116 to 354 s each on 16 vCPUs (AMD EPYC, Intel Xeon)."]}